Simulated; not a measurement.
{"formula": "MnTi4Te8", "space_group": "C2/m", "property": "orbital make-up of the electronic states", "method": {"name": "r²SCAN+rVV10, with Löwdin's projections of the states", "program": "our DFT code", "known_error": "In our tests on 61 crystals, our DFT code and VASP agreed within 0.05 eV on a centre and 1 point on a share nine times in ten, but another choice of orbitals often changes a share by 10 to 60% of itself, and typically moves a centre by 0.1 eV, or by 0.3 for an early metal's d and 0.7 for a metal's p."}, "notes": ["Our DFT code projects the states on free atoms' orbitals, made orthogonal by Löwdin's method, and our own script averages over energy, so counts and shares are approximate.", "A shell's centre is the mean energy of the middle 80% of its filled states, over all its element's atoms, and its marks are the means around their 10% and 90% points. Its count includes its share of the bonds, so a formally empty shell has one too.", "Energies are from the Fermi level, and states are counted down to −12 eV, or −17 for Ti 3d, Te 5s and Te 5p. A shell may have gaps between its marks, so its centre is a mean and needn't be a level. Weight in a distant band can pull a mark far out, and the centre too.", "Densities of states are of both spins, and are converged to about 5%, except beside narrow peaks and in dips. Those at the Fermi level are averaged over about 0.1 eV, so beside a steep edge they take in its tail.", "The rest of the states lies in shells that aren't named, such as most elements' outer s, or in no orbital, as between the atoms. Most metals' empty p shells aren't projected on, so their neighbours' counts and shares take in part of that weight.", "These states are calculated without spin–orbit coupling, which would split Te 5p.", "The remaining notes are on the crystal's structure and ground state.", "r²SCAN+rVV10 can give a metal moments that are too large, or that the real one lacks, and can choose the wrong order."], "structure": {"cell": {"a": 13.088, "b": 7.751, "c": 9.302, "beta": 134.12}, "sites": [["Mn", "2a", 0, 0, 0], ["Ti", "4h", 0, 0.2698, 0.5], ["Ti", "4i", 0.2527, 0, 0.0111], ["Te", "4i", 0.0398, 0, 0.3381], ["Te", "4i", 0.4536, 0, 0.6712], ["Te", "8j", 0.2084, 0.2557, 0.1719]], "relaxed_in": "r²SCAN+rVV10", "starting_structure": "a guess, made by putting other elements into another crystal's structure, and relaxing or resizing it with learned potentials"}, "values": {"filled_shells": {"Mn 3d": {"electrons_per_atom": 5.5, "centre_eV": -3.5, "lower_mark_eV": -4.7, "upper_mark_eV": -1.5}, "Ti 3d": {"electrons_per_atom": 2.8, "centre_eV": -2.28, "lower_mark_eV": -5.7, "upper_mark_eV": -0.3}, "Te 5s": {"electrons_per_atom": 1.8, "centre_eV": -11.47, "lower_mark_eV": -12.3, "upper_mark_eV": -9.0}, "Te 5p": {"electrons_per_atom": 4.5, "centre_eV": -3.11, "lower_mark_eV": -5.0, "upper_mark_eV": -1.3}}, "states_at_the_fermi_level_per_eV_per_atom": 0.45, "mean_states_per_eV_per_atom_in_ranges_from_the_fermi_level": {"−1.5 to 0 eV": 0.43, "−0.3 to 0 eV": 0.44, "0 to 0.3 eV": 0.52, "0 to 1.5 eV": 1.04}, "shares_at_the_fermi_level_percent": {"Ti 3d": 72, "Te 5p": 21, "Mn 3d": 3, "Te 5s": 1, "the rest": 3}, "states_at_the_fermi_level_per_eV_per_atom_of_its_element": {"Mn 3d": 0.17, "Ti 3d": 1.05, "Te 5s": 0.006, "Te 5p": 0.15}}, "ground_state": {"method": "r²SCAN+rVV10", "program": "our DFT code", "energy_above_hull_meV_per_atom": 3, "magnetic_order": "ferrimagnetic"}, "notes_on_the_results": {"notes": ["Within 1.5 eV of the Fermi level the density of states, per eV and atom and averaged over about 0.1 eV, is highest (1.56) at +0.80 eV. Within 1.5 eV of the Fermi level it is lowest (0.27) at −0.65 eV."]}, "run_times": {"this_property": ["Our DFT code, r²SCAN+rVV10 single point with density of states (13 atoms, 6×6×6 k-mesh, 11×11×11 k-mesh for the density of states, spin-polarised): 4.0 min on 16 vCPUs (Intel Xeon)."]}}